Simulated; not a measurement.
{"formula": "Sr2Ni2Ag", "space_group": "Immm", "property": "orbital make-up of the electronic states", "method": {"name": "r²SCAN, with Löwdin's projections of the states", "program": "our DFT code", "known_error": "In our tests on 61 crystals, our DFT code and VASP agreed within 0.05 eV on a centre and 1 point on a share nine times in ten, but another choice of orbitals often changes a share by 10 to 60% of itself, and typically moves a centre by 0.1 eV, or by 0.3 for an early metal's d and 0.7 for a metal's p."}, "notes": ["Our DFT code projects the states on free atoms' orbitals, made orthogonal by Löwdin's method, and our own script averages over energy, so counts and shares are approximate.", "A shell's centre is the mean energy of the middle 80% of its filled states, over all its element's atoms, and its marks are the means around their 10% and 90% points. Its count includes its share of the bonds, so a formally empty shell has one too.", "Energies are from the Fermi level, and states are counted down to −12 eV. A shell may have gaps between its marks, so its centre is a mean and needn't be a level. Weight in a distant band can pull a mark far out, and the centre too.", "Densities of states are of both spins, and are converged to about 5%, except beside narrow peaks and in dips. Those at the Fermi level are averaged over about 0.1 eV, so beside a steep edge they take in its tail.", "The rest of the states lies in shells that aren't named, such as most elements' outer s, or in no orbital, as between the atoms. Most metals' empty p shells aren't projected on, so their neighbours' counts and shares take in part of that weight.", "The empty d shell of Sr is projected on for the shares, and not for the counts.", "The d shell of Sr is wide enough to take in part of the neighbours' states, so its weight at the Fermi level can be too high."], "structure": {"cell": {"a": 4.495, "b": 5.38, "c": 9.141}, "sites": [["Sr", "4i", 0, 0, 0.3008], ["Ni", "4g", 0, 0.274, 0], ["Ag", "2b", 0, 0.5, 0.5]], "relaxed_in": "r²SCAN", "starting_structure": "a guess, made by putting other elements into a structure that a learned potential had relaxed, and scaling its cell"}, "values": {"filled_shells": {"Ni 3d": {"electrons_per_atom": 9.1, "centre_eV": -1.28, "lower_mark_eV": -1.9, "upper_mark_eV": -0.6}, "Ag 4d": {"electrons_per_atom": 9.9, "centre_eV": -5.07, "lower_mark_eV": -5.3, "upper_mark_eV": -4.6}}, "states_at_the_fermi_level_per_eV_per_atom": 0.46, "mean_states_per_eV_per_atom_in_ranges_from_the_fermi_level": {"−1.5 to 0 eV": 1.81, "−0.3 to 0 eV": 0.47, "0 to 0.3 eV": 0.5, "0 to 1.5 eV": 0.6}, "shares_at_the_fermi_level_percent": {"Ni 3d": 45, "Sr 4d": 25, "Ag 4d": 2, "the rest": 28}, "states_at_the_fermi_level_per_eV_per_atom_of_its_element": {"Sr 4d": 0.28, "Ni 3d": 0.52, "Ag 4d": 0.054}}, "ground_state": {"method": "r²SCAN", "program": "our DFT code", "energy_above_hull_meV_per_atom": 139, "magnetic_order": "none"}, "notes_on_the_results": {"notes": ["Within 1.5 eV of the Fermi level the density of states, per eV and atom and averaged over about 0.1 eV, is highest (3.98) at −1.10 eV. It stays above half of that from −1.33 to −0.83 eV. Within 1.5 eV of the Fermi level it is lowest (0.45) at −0.10 eV."]}, "run_times": {"this_property": ["Our DFT code, r²SCAN single point with density of states, 2 runs (5 atoms, 9×9×9 k-mesh, 16×16×16 k-mesh for the density of states): 20 s each on 16 vCPUs (AMD EPYC).", "Of these, the runs added for the analysis of the shells (methods run: r²SCAN) used 5.3 vCPU-minutes.", "Of these, the runs added for the analysis of the Fermi level (methods run: r²SCAN) used 5.3 vCPU-minutes.", "A calculation may also rest on runs that weren't added for it."]}}